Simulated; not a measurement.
{"formula": "Sr2Sb2O2Te3", "space_group": "C2/m", "property": "phonon spectrum", "method": {"name": "harmonic phonons by finite displacements in r²SCAN+rVV10", "program": "Our DFT code for the forces and phonopy 4.13 for the interpolation, with our own scripts for the force constants and sums", "known_error": "In our tests of r²SCAN, 11 of 136 crystals with a measured structure had an imaginary mode, and in 7 crystals whose lowest mode was at 20i to 73i cm⁻¹, VASP's lay within 9 cm⁻¹ of it."}, "notes": ["The force constants are from frozen waves at 6 distinct wavevectors, on a superlattice that is at least 8 Å across.", "The LO–TO splitting is from Born charges and ε∞ found by perturbation theory in our DFT code with r²SCAN.", "The optical frequencies at Γ are without the shift of the longitudinal modes.", "The zone's boundary is listed only where a wave doubles the cell.", "The dispersion's lines are in the reciprocal axes of the conventional cell, and run from Γ up to the wave that doubles the primitive cell. A point with * is interpolated, which is least sure for the lowest branches, and can make a real mode imaginary. At ζ = 0 the longitudinal modes have their shift for that direction. On a superlattice under 10 Å across, a low mode with * can be off by half or more, as one was in our test of HfVGe.", "A negative frequency is an imaginary one.", "Wavevectors q are in the reciprocal axes of the conventional cell.", "The values leave out spin–orbit coupling.", "The remaining notes are on the crystal's structure and ground state.", "Without spin–orbit coupling, a narrow gap in r²SCAN+rVV10 of a compound of Sb, Te, Hg or Tl can be too wide as well as too narrow."], "caution": "Some of these results are doubtful; see the notes after them.", "values": {"has_imaginary_modes": true, "most_imaginary_frequency_cm-1": -11, "most_imaginary_at": "q = (1, 0, 1/2)", "highest_frequency_cm-1": 595, "optical_frequencies_at_gamma_cm-1": [51, 52, 63, 66, 78, 85, 91, 91, 99, 100, 110, 114, 117, 120, 125, 153, 161, 167, 297, 303, 310, 315, 540, 581], "highest_longitudinal_frequency_at_gamma_cm-1": 590, "frequencies_at_zone_boundary_cm-1": {"q = (1, 0, 1/2)": [-11, 40, 41, 49, 57, 59, 67, 77, 81, 81, 86, 93, 98, 108, 113, 118, 126, 135, 161, 164, 172, 298, 310, 315, 322, 555, 587], "q = (0, 0, 1/2)": [6, 38, 41, 43, 46, 56, 69, 80, 86, 90, 93, 96, 103, 107, 110, 116, 123, 148, 153, 161, 173, 299, 300, 312, 325, 561, 587], "q = (1, 0, 0)": [19, 46, 46, 48, 58, 65, 71, 76, 83, 88, 92, 95, 101, 105, 105, 109, 118, 139, 155, 170, 171, 300, 304, 313, 337, 553, 583], "q = (1/2, 1/2, 1/2)": [43, 48, 58, 65, 71, 76, 77, 87, 90, 92, 96, 98, 104, 108, 115, 116, 117, 133, 153, 163, 167, 287, 295, 334, 342, 552, 552], "q = (1/2, 1/2, 0)": [44, 52, 57, 66, 68, 68, 74, 80, 87, 90, 99, 102, 105, 109, 114, 118, 120, 139, 150, 166, 167, 290, 292, 334, 342, 548, 549]}, "dispersion_cm-1": {"(ζ, 0, 0)": {"ζ = 0": [0, 0, 0, 52, 63, 63, 66, 78, 85, 91, 92, 99, 104, 110, 114, 120, 121, 153, 156, 161, 168, 297, 303, 315, 327, 540, 581], "ζ = 1/2*": [19, 22, 44, 47, 51, 58, 66, 71, 85, 92, 94, 97, 99, 109, 111, 113, 124, 149, 157, 163, 172, 299, 303, 314, 332, 544, 583], "ζ = 1": [19, 46, 46, 48, 58, 65, 71, 76, 83, 88, 92, 95, 101, 105, 105, 109, 118, 139, 155, 170, 171, 300, 304, 313, 337, 553, 583]}, "(0, ζ, 0)": {"ζ = 0": [0, 0, 0, 51, 63, 66, 78, 85, 91, 91, 99, 100, 109, 114, 117, 120, 125, 143, 153, 161, 167, 303, 310, 315, 315, 540, 581], "ζ = 1/2*": [40, 45, 62, 65, 69, 74, 78, 82, 88, 92, 96, 98, 107, 110, 111, 116, 116, 135, 158, 164, 167, 291, 292, 335, 341, 547, 550], "ζ = 1": [19, 46, 46, 48, 58, 65, 71, 76, 83, 88, 92, 95, 101, 105, 105, 109, 118, 139, 155, 170, 171, 300, 304, 313, 337, 553, 583]}, "(0, 0, ζ)": {"ζ = 0": [0, 0, 0, 52, 61, 63, 66, 78, 85, 91, 91, 99, 103, 110, 114, 119, 120, 148, 153, 161, 175, 297, 303, 315, 320, 566, 581], "ζ = 1/4*": [16, 22, 35, 40, 55, 59, 66, 79, 87, 91, 96, 97, 100, 110, 112, 117, 122, 147, 155, 161, 174, 298, 301, 314, 323, 563, 585], "ζ = 1/2": [6, 38, 41, 43, 46, 56, 69, 80, 86, 90, 93, 96, 103, 107, 110, 116, 123, 148, 153, 161, 173, 299, 300, 312, 325, 561, 587]}}, "density_of_states": {"bin_width_cm-1": 40, "percent_of_modes": [3, 24, 33, 13, 5, 0, 0, 9, 6, 0, 0, 0, 0, 5, 3], "percent_imaginary": "<0.1"}, "mean_frequency_cm-1": null, "zero_point_energy_meV_per_atom": null, "vibrational_entropy_J_per_K_mol_atoms": null, "isochoric_heat_capacity_J_per_K_mol_atoms": null}, "structure": {"cell": {"a": 13.977, "b": 4.225, "c": 9.596, "beta": 121.16}, "sites": [["Sr", "4i", 0.1167, 0, 0.4064], ["Sb", "4i", 0.3103, 0, 0.8535], ["O", "4i", 0.3122, 0, 0.6483], ["Te", "2a", 0, 0, 0], ["Te", "4i", 0.3706, 0, 0.2849]], "relaxed_in": "r²SCAN+rVV10", "starting_structure": "a guess, made by putting other elements into another crystal's structure, and relaxing or resizing it with learned potentials"}, "ground_state": {"method": "r²SCAN+rVV10", "program": "our DFT code", "energy_above_hull_meV_per_atom": 0, "magnetic_order": "none"}, "notes_on_the_results": {"notes": ["There are imaginary modes at 1 of the 6 wavevectors that were calculated. The lowest calculated mode is 11i cm⁻¹ at q = (1, 0, 1/2). It has 91% of its kinetic energy on Te, and moves the atoms mostly along b. Te moves furthest. So the crystal would probably distort at 0 K, unless zero-point motion prevents it. Heat can make such a structure stable, which harmonic phonons can't show.", "The sums over the modes don't count as values, since they need every mode to be real. With every imaginary mode taken as a real one of the same size, the sums over the zone give a mean frequency of 163 cm⁻¹, a zero-point energy of 30.4 meV per atom, and at 298 K an entropy of 38.8 and a heat capacity of 23.1 J/(K·mol of atoms). The lowest gap in the spectrum runs from 178 to 287 cm⁻¹."]}, "run_times": {"this_property": ["Our DFT code, r²SCAN+rVV10 single point, 81 runs: from 14 s (9 atoms, 256 k-points) to 83 s (18 atoms, 128 k-points) on 16 vCPUs (AMD EPYC), summing to 48 min.", "Our DFT code, r²SCAN DFPT permittivity and Born charges with their ground state (9 atoms, 189 k-points, further k-points of its own for the field's response): 88 s on 16 vCPUs (AMD EPYC).", "phonopy, phonon spectrum and thermal properties from given force constants (9 atoms): 3 s on 4 vCPUs (AMD EPYC).", "phonopy, phonon density of states from given force constants (9 atoms): 2 s on 4 vCPUs (AMD EPYC).", "phonopy, phonon dispersion from given force constants (9 atoms): 2 s on 4 vCPUs (AMD EPYC).", "Together these used 13 vCPU-hours."]}}